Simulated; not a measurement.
{"material": "R-3c LaCuO₃(01-12) on P-3m1 CaMg₂Sb₂(0001)", "family": "metals on semiconductors and insulators", "design": {"substrate": "CaMg2Sb2", "film": "LaCuO3", "fit": 1}, "method": "One abrupt interface between two stoichiometric slabs in vacuum, at 0 K, with the film strained to the substrate. Indices are on the axes of each space group's standard setting. Each crystal was relaxed beforehand in r²SCAN+rVV10 in VASP. The learned potential PET-MAD ranked its faces and endings, and with D3 chose the arrangement, and but for magnetic metals and some other magnets set the film's thinning and inner displacements and each slab's far face, which DFT holds as they are. r²SCAN+rVV10 in our DFT code (PAW, 480 eV, dipole correction) relaxed up to 6 Å on each side of the interface, and the same atoms of each slab alone, for up to three pairs of endings. The values are those of the pair with the highest work of separation less the cost of its two cuts, which is the potential's less what the bare slabs gain in DFT. Band edges are those of the unstrained bulk crystals in HSE06, plus any spin–orbit shift from r²SCAN in VASP, lined up by the atoms' potentials in each slab's middle, and followed to the interface along any field there.", "check_against_measurements": {"summary": "The barriers were compared with published measurements on 249 pairs, whatever face was measured and with a pair's two barriers related by its measured gap, and were 0.45 eV off for electrons and 0.53 for holes (root mean square), with the largest misses on wide gaps. Their differences between two substrates under one metal beat predicting none, though for electrons only narrowly without the gaps of over 5 eV, but those between two metals on one substrate didn't: they were 0.44 eV off against 0.38, though 70% of those measured at 0.2 eV or more had the right sign. The works were compared with those of 62 pairs, mostly from liquid drops on ceramics or glass and then raised by 28% (the median by which the solid metals' calculated surface energies exceed their liquids' measured surface tensions), and were 0.76 J/m² too high on average, most of all on nitrides, SiC and diamond, and their differences were worse than predicting none (1.04 against 0.54 J/m²). The dipole is unchecked. Where two metals' barriers were calculated to differ by 0.65 eV or more, the measured difference was typically a third of that, so a ranking of metals is the calculation's, and may not hold in real contacts. The 25 electron barriers that were calculated at 0.6 eV or less, with 1.5 eV or more for holes, were 0.5 eV too low on average. About a fifth of the library was added after this comparison: most of its magnets, ordered alloys and semimetals, every crystal of over 24 atoms, and those with Pr, Nd or a noble gas. Eleven electron barriers with those metals, seven of them Cr's, were then 0.77 eV off, or 0.43 without Cr on BN, which was 2.2 eV too low. Three more were stopped unfinished.", "properties": {"electron barrier": {"bar": "missed, with an error in a change of substrate of 0.63 eV, against a bar of 0.40 and 1.31 for predicting no change", "least_change_taken_as_resolved": "0.65 eV"}, "hole barrier": {"bar": "missed, with an error in a change of substrate of 0.80 eV, against a bar of 0.40 and 1.71 for predicting no change", "least_change_taken_as_resolved": "0.8 eV"}}, "failed": {"a barrier's change between two metals on one substrate": "an error of 0.44 eV, against a bar of 0.40 and 0.38 for predicting no change", "work of separation": "an error in a change of 1.04 J/m², against a bar of 0.45 and 0.54 for predicting no change"}}, "known_limit": "Against measurements of liquid metals on crystals with a gap, this method's works of separation did worse than predicting no change. They are those of ideal, clean faces, and can be many times the measured ones, above all on diamond, SiC and nitrides.", "warnings": ["Nothing tests how far the two crystals would react in time, or whether this interface could be grown. Other faces, endings or oxygen contents can give very different values."], "caution": "Some of these results are doubtful; see the notes after them.", "substrate": {"formula": "CaMg2Sb2", "space_group": "P-3m1", "lattice_lengths_A": [4.652, 4.652, 7.538], "face": "(0001)", "cells_in_the_ending": 1, "outer_planes_before_relaxing": "Mg, Sb at 0.9 Å, Ca at 2.8 Å", "on_the_relaxed_bare_face": "each element's outermost atom lies at a depth of 0.0 Å for Mg, 0.6 Å for Sb and 2.6 Å for Ca", "hse06_gap_eV": 1.17, "r2scan_rvv10_gap_without_spin_orbit_coupling_eV": 1.15, "spin_orbit_coupling_included": true, "bare_ionisation_energy_eV": 3.88, "bare_electron_affinity_eV": 2.7}, "film": {"formula": "LaCuO3", "space_group": "R-3c", "lattice_lengths_A": [5.47, 5.47, 13.144], "face": "(01-12)", "cells_in_the_ending": 1, "outer_planes_before_relaxing": "Cu₂O₂, O₂ at 0.4 Å, La₂O₂ at 2.1 Å", "on_the_relaxed_bare_face": "each element's outermost atom lies at a depth of 0.0 Å for Cu, 0.0 Å for O and 1.7 Å for La", "note": "The lattice lengths are the unstrained crystal's, and the bare levels the strained film's.", "bare_work_function_eV": 6.54}, "fit": "3 cells of LaCuO₃(01-12) on 5 of CaMg₂Sb₂(0001), with [2-201] along [1-100], in 93.7 Å² and 165 atoms; the film is strained by +4.9% and +0.8% in the plane and −2.0% along its normal", "values": {"electron_barrier_eV": 0.48, "hole_barrier_eV": 0.7, "work_of_separation_J_per_m2": 3.62, "shortest_distance_across_A": 1.93, "interface_dipole_eV": 3.36}, "standard_errors": {}, "definitions": {"electron_barrier_eV": "The substrate's conduction edge less the Fermi level.", "hole_barrier_eV": "The Fermi level less the substrate's valence edge.", "work_of_separation_J_per_m2": "The energy to part the interface into two relaxed slabs, with the film still strained.", "shortest_distance_across_A": "The shortest distance between an atom of the substrate and one of the film.", "interface_dipole_eV": "How far joining raises the film's levels against the substrate's, from where a common vacuum level puts them."}, "search": ["the learned potential PET-MAD, with D3's dispersion, relaxed 32 placings of 2 pairs of endings, and has a work of separation of 3.80 J/m² for this one", "CaMg₂Sb₂ ends, before relaxing and in one cell of its face, in Mg, Sb at 0.9 Å, Ca at 2.8 Å", "LaCuO₃ ends, before relaxing and in one cell of its face, in Cu₂O₂, O₂ at 0.4 Å, La₂O₂ at 2.1 Å"], "other_endings": [], "bonding": "shortest distance across 1.93 Å (O–Mg, the film's atom first); contacts within 1.17 times their covalent radii and 0.7 Å of both atoms' shortest: O–Mg 18.1 per nm² at 1.93–2.21 Å, O–Sb 1.1 per nm² at 1.94 Å, Cu–Sb 3.2 per nm² at 2.67–3.08 Å", "structure": {"cell_A": [[0.0, 8.057, 0.0], [-11.63, -4.029, 0.0], [0.0, 0.0, 46.08]], "symbols": "Mg Sb Ca Sb Mg Mg Sb Ca Sb Mg Mg Sb Ca Sb Mg Mg Sb Ca Sb Mg Mg Sb Ca Sb Mg Mg Sb Ca Sb Mg Mg Sb Ca Sb Mg Mg Sb Ca Sb Mg Mg Sb Ca Sb Mg Mg Sb Ca Sb Mg Mg Sb Ca Sb Mg Mg Sb Ca Sb Mg Mg Sb Ca Sb Mg Mg Sb Ca Sb Mg Mg Sb Ca Sb Mg La La O O O O Cu Cu O O La La O O O O Cu Cu O O La La O O O O Cu Cu O O La La O O O O Cu Cu O O La La O O O O Cu Cu O O La La O O O O Cu Cu O O La La O O O O Cu Cu O O La La O O O O Cu Cu O O La La O O O O Cu Cu O O", "substrate_atoms": 75, "positions_from_the_learned_potential_A": [[-6.98, 1.35, 6.97], [-9.3, 2.69, 7.57], [-9.3, 0.0, 9.52], [-6.98, 1.34, 11.35], [-9.3, 2.69, 12.28], [-6.98, 1.34, 14.26], [-9.3, 2.69, 15.18], [-9.3, 0.0, 17.04], [-6.98, 1.34, 18.89], [-9.3, 2.69, 19.82], [-6.98, 1.34, 21.79], [-9.33, 2.68, 22.77], [-9.12, -0.04, 24.57], [-6.73, 1.58, 26.33], [-10.33, 3.51, 28.23], [-2.33, 1.35, 6.97], [-4.65, 2.69, 7.57], [-4.65, 0.0, 9.52], [-2.33, 1.34, 11.35], [-4.65, 2.69, 12.28], [-2.33, 1.34, 14.26], [-4.65, 2.69, 15.18], [-4.65, 0.0, 17.04], [-2.33, 1.34, 18.89], [-4.65, 2.69, 19.82], [-2.33, 1.34, 21.79], [-4.67, 2.68, 22.73], [-4.7, -0.18, 24.53], [-3.95, 2.24, 26.56], [-6.91, 3.77, 28.33], [-4.65, 5.38, 6.97], [-6.98, -1.34, 7.57], [-6.97, 4.03, 9.52], [-4.65, 5.37, 11.35], [-6.98, -1.34, 12.28], [-4.65, 5.37, 14.26], [-6.98, -1.34, 15.18], [-6.98, 4.03, 17.04], [-4.65, 5.37, 18.89], [-6.98, -1.34, 19.82], [-4.65, 5.37, 21.79], [-6.97, -1.35, 22.69], [-7.12, 4.18, 24.63], [-4.41, 5.13, 26.63], [-7.02, -0.42, 28.49], [-9.31, -2.68, 6.97], [-0.0, 2.69, 7.57], [-11.63, -4.03, 9.52], [-9.3, -2.69, 11.35], [0.0, 2.69, 12.28], [-9.3, -2.69, 14.26], [0.0, 2.69, 15.18], [0.0, 0.0, 17.04], [-9.3, -2.69, 18.89], [0.0, 2.69, 19.82], [-9.3, -2.69, 21.79], [-11.61, -1.34, 22.76], [-0.0, 0.03, 24.61], [-9.56, -2.47, 26.39], [-10.73, -0.32, 28.24], [-0.0, 5.38, 6.97], [-2.33, 6.72, 7.57], [-2.32, 4.03, 9.52], [-11.63, 1.34, 11.35], [-2.33, 6.71, 12.28], [-11.63, 1.34, 14.26], [-2.33, 6.71, 15.18], [-2.33, 4.03, 17.04], [-11.63, 1.34, 18.89], [-2.33, 6.71, 19.82], [-11.63, 1.34, 21.79], [-2.32, 6.73, 22.73], [-2.31, 4.01, 24.36], [-1.64, 5.92, 26.75], [-3.12, -0.44, 28.57], [-3.26, -0.27, 38.68], [-3.24, 3.34, 38.68], [-4.81, 1.5, 39.08], [-1.73, 1.55, 39.11], [-10.99, -2.46, 37.49], [-1.27, 7.61, 37.17], [-5.23, 1.54, 37.11], [-1.29, 1.52, 37.11], [-3.29, 1.47, 36.83], [-1.37, 3.49, 37.05], [-3.24, 3.59, 35.09], [-3.24, -0.49, 35.09], [-1.0, 1.4, 35.22], [-1.69, 5.65, 35.24], [-3.25, 1.51, 33.68], [-1.25, 3.57, 33.45], [-1.35, 1.57, 33.28], [-5.17, 1.54, 33.32], [-11.04, -2.52, 32.94], [-1.34, 7.57, 33.18], [-3.27, -0.46, 31.58], [-3.4, 3.68, 31.28], [-4.79, 1.42, 31.44], [-1.87, 1.88, 31.37], [-10.81, -3.13, 29.48], [-1.56, -0.22, 29.81], [-1.22, 5.55, 29.34], [-0.95, 1.52, 29.77], [-3.49, 1.59, 28.35], [-0.56, 3.31, 29.43], [-11.01, -0.27, 38.68], [-10.99, 3.34, 38.68], [-0.94, 5.53, 39.08], [-9.48, 1.55, 39.11], [-7.11, 1.57, 37.49], [-9.02, -0.45, 37.17], [-1.35, 5.56, 37.11], [-9.04, 1.52, 37.11], [-11.04, 1.47, 36.83], [-9.12, 3.49, 37.05], [-10.99, 3.59, 35.09], [-11.0, -0.49, 35.09], [-8.75, 1.4, 35.22], [-9.44, -2.41, 35.24], [-11.02, 1.55, 33.61], [-9.07, 3.57, 33.41], [-9.07, 1.53, 33.32], [-1.32, 5.55, 33.3], [-7.13, 1.51, 33.03], [-9.05, -0.53, 33.25], [-11.01, -0.39, 31.52], [-11.05, 3.42, 31.49], [-0.9, 5.45, 31.29], [-9.45, 1.62, 31.44], [-7.07, 1.15, 29.82], [-9.04, -0.44, 29.29], [-8.93, -2.53, 29.34], [-8.91, 1.46, 29.42], [-10.8, 1.66, 28.62], [-8.6, 3.34, 29.22], [-7.13, 3.76, 38.68], [-7.12, -0.68, 38.68], [-8.69, -2.53, 39.08], [-5.61, 5.58, 39.11], [-3.24, 5.6, 37.49], [-5.15, 3.58, 37.17], [-9.11, -2.49, 37.11], [-5.16, 5.54, 37.11], [-7.17, 5.5, 36.83], [-5.25, -0.54, 37.05], [-7.12, -0.44, 35.09], [-7.12, 3.53, 35.09], [-4.87, 5.43, 35.22], [-5.56, 1.62, 35.24], [-7.14, 5.55, 33.6], [-5.21, -0.51, 33.43], [-5.2, 5.53, 33.31], [-9.08, -2.52, 33.28], [-3.24, 5.52, 33.01], [-5.21, 3.54, 33.2], [-7.15, 3.5, 31.47], [-7.12, -0.61, 31.58], [-8.66, -2.59, 31.33], [-5.48, 5.65, 31.37], [-3.19, 5.7, 29.73], [-5.44, 3.44, 29.61], [-5.2, 1.5, 29.45], [-5.1, 5.59, 29.38], [-7.01, -2.37, 28.84], [-5.04, -0.41, 29.17]], "relaxed_positions_A": [[-6.98, 1.35, 6.97], [-9.3, 2.69, 7.57], [-9.3, 0.0, 9.52], [-6.98, 1.34, 11.35], [-9.3, 2.69, 12.28], [-6.98, 1.34, 14.26], [-9.3, 2.69, 15.18], [-9.3, 0.0, 17.04], [-6.98, 1.34, 18.89], [-9.3, 2.69, 19.82], [-6.98, 1.34, 21.79], [-9.33, 2.67, 22.76], [-9.09, -0.05, 24.6], [-6.67, 1.53, 26.34], [-10.36, 3.51, 28.27], [-2.33, 1.35, 6.97], [-4.65, 2.69, 7.57], [-4.65, 0.0, 9.52], [-2.33, 1.34, 11.35], [-4.65, 2.69, 12.28], [-2.33, 1.34, 14.26], [-4.65, 2.69, 15.18], [-4.65, 0.0, 17.04], [-2.33, 1.34, 18.89], [-4.65, 2.69, 19.82], [-2.33, 1.34, 21.79], [-4.66, 2.67, 22.71], [-4.67, -0.2, 24.53], [-3.89, 2.26, 26.56], [-6.91, 3.77, 28.36], [-4.65, 5.38, 6.97], [-6.98, -1.34, 7.57], [-6.97, 4.03, 9.52], [-4.65, 5.37, 11.35], [-6.98, -1.34, 12.28], [-4.65, 5.37, 14.26], [-6.98, -1.34, 15.18], [-6.98, 4.03, 17.04], [-4.65, 5.37, 18.89], [-6.98, -1.34, 19.82], [-4.65, 5.37, 21.79], [-6.96, -1.35, 22.68], [-7.13, 4.15, 24.63], [-4.36, 5.15, 26.63], [-7.0, -0.42, 28.55], [-9.31, -2.68, 6.97], [-0.0, 2.69, 7.57], [-11.63, -4.03, 9.52], [-9.3, -2.69, 11.35], [0.0, 2.69, 12.28], [-9.3, -2.69, 14.26], [0.0, 2.69, 15.18], [0.0, 0.0, 17.04], [-9.3, -2.69, 18.89], [0.0, 2.69, 19.82], [-9.3, -2.69, 21.79], [-11.61, -1.34, 22.75], [-0.02, 0.03, 24.64], [-9.5, -2.51, 26.37], [-10.71, -0.37, 28.3], [-0.0, 5.38, 6.97], [-2.33, 6.72, 7.57], [-2.32, 4.03, 9.52], [-11.63, 1.34, 11.35], [-2.33, 6.71, 12.28], [-11.63, 1.34, 14.26], [-2.33, 6.71, 15.18], [-2.33, 4.03, 17.04], [-11.63, 1.34, 18.89], [-2.33, 6.71, 19.82], [-11.63, 1.34, 21.79], [-2.31, 6.74, 22.69], [-2.31, 4.05, 24.33], [-1.59, 5.91, 26.77], [-3.12, -0.48, 28.62], [-3.26, -0.27, 38.74], [-3.24, 3.35, 38.74], [-4.82, 1.51, 39.14], [-1.74, 1.56, 39.17], [-10.99, -2.45, 37.55], [-1.28, 7.62, 37.24], [-5.24, 1.54, 37.17], [-1.29, 1.52, 37.17], [-3.3, 1.48, 36.89], [-1.37, 3.5, 37.11], [-3.24, 3.6, 35.15], [-3.25, -0.49, 35.15], [-1.0, 1.41, 35.28], [-1.69, 5.66, 35.3], [-3.26, 1.52, 33.73], [-1.27, 3.59, 33.49], [-1.35, 1.58, 33.32], [-5.18, 1.54, 33.37], [-11.06, -2.52, 32.98], [-1.35, 7.58, 33.24], [-3.28, -0.42, 31.63], [-3.42, 3.68, 31.35], [-4.82, 1.47, 31.48], [-1.9, 1.86, 31.39], [-10.81, -3.1, 29.5], [-1.55, -0.23, 29.82], [-1.24, 5.53, 29.39], [-0.98, 1.53, 29.76], [-3.48, 1.56, 28.32], [-0.58, 3.33, 29.47], [-11.01, -0.27, 38.74], [-11.0, 3.35, 38.74], [-0.94, 5.53, 39.14], [-9.49, 1.56, 39.17], [-7.12, 1.58, 37.55], [-9.03, -0.44, 37.24], [-1.36, 5.57, 37.17], [-9.04, 1.52, 37.17], [-11.05, 1.48, 36.89], [-9.13, 3.5, 37.11], [-11.0, 3.6, 35.15], [-11.0, -0.49, 35.15], [-8.75, 1.41, 35.28], [-9.44, -2.4, 35.3], [-11.03, 1.56, 33.66], [-9.06, 3.57, 33.46], [-9.08, 1.53, 33.37], [-1.32, 5.56, 33.34], [-7.13, 1.48, 33.09], [-9.07, -0.52, 33.29], [-11.02, -0.38, 31.57], [-11.04, 3.45, 31.53], [-0.88, 5.48, 31.31], [-9.44, 1.65, 31.47], [-7.09, 1.17, 29.87], [-9.02, -0.47, 29.37], [-8.91, -2.56, 29.39], [-8.91, 1.45, 29.41], [-10.74, 1.62, 28.6], [-8.61, 3.35, 29.24], [-7.14, 3.76, 38.74], [-7.12, -0.68, 38.74], [-8.7, -2.52, 39.14], [-5.61, 5.59, 39.17], [-3.24, 5.61, 37.55], [-5.15, 3.59, 37.24], [-9.11, -2.49, 37.17], [-5.17, 5.55, 37.17], [-7.17, 5.51, 36.89], [-5.25, -0.53, 37.11], [-7.12, -0.43, 35.15], [-7.13, 3.54, 35.15], [-4.88, 5.44, 35.28], [-5.57, 1.63, 35.3], [-7.14, 5.59, 33.67], [-5.2, -0.51, 33.46], [-5.2, 5.54, 33.36], [-9.08, -2.52, 33.33], [-3.25, 5.52, 33.05], [-5.23, 3.56, 33.27], [-7.18, 3.41, 31.51], [-7.14, -0.64, 31.63], [-8.66, -2.64, 31.38], [-5.49, 5.64, 31.42], [-3.2, 5.7, 29.78], [-5.41, 3.45, 29.64], [-5.18, 1.52, 29.49], [-5.09, 5.59, 29.44], [-6.97, -2.37, 28.86], [-5.03, -0.4, 29.29]], "largest_force_eV_per_A": 0.033}, "notes_on_the_results": {"warnings": ["The joined cell has rearranged, moving an atom of Mg in CaMg₂Sb₂ by 2.7 Å, and another search could end elsewhere.", "The crystals have begun to react or mix, and the values include that. These atoms have lost at least half of their shortest bonds to their own crystal, and are bonded to the other: 1 Sb of CaMg₂Sb₂ (from Mg to O), 2 Mg of CaMg₂Sb₂ (from Sb to O) and 1 O of LaCuO₃ (from Cu to Sb).", "In the joined cell, through much of the slab of LaCuO₃, some distances between neighbours have changed by about 0.3 Å beyond any strain, so it may no longer have the structure that is named."]}, "run_times": ["structure search with the learned potential PET-MAD and D3 (165 atoms): 491 s on 16 vCPUs (AMD EPYC).", "r²SCAN+rVV10 potentials and edges of a bulk crystal in our DFT code (5 atoms): 6 s on 16 vCPUs (Intel Xeon).", "HSE06 band edges of a bulk crystal in our DFT code (5 atoms): 7 s on 16 vCPUs (AMD EPYC).", "r²SCAN+rVV10 relaxation of a slab in our DFT code, 3 runs (75 to 165 atoms): 44 to 793 s each on 16 vCPUs (AMD EPYC, Intel Xeon).", "r²SCAN+rVV10 single point of a slab in our DFT code, 3 runs (75 to 165 atoms): 54 to 1,021 s each on 16 vCPUs (AMD EPYC, Intel Xeon)."]}